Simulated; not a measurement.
{"material": "P2/c Lu₂WO₆(001) on I-42m Cu₂HgGeS₄(110)", "family": "junctions of semiconductors and insulators", "design": {"substrate": "Cu2HgGeS4", "film": "Lu2WO6", "fit": 1}, "method": "One abrupt interface between two stoichiometric slabs in vacuum, at 0 K, with the film strained to the substrate. Indices are on the axes of each space group's standard setting. Each crystal was relaxed beforehand in r²SCAN+rVV10 in VASP. The learned potential PET-MAD ranked its faces and endings, and with D3 chose the arrangement, and but for magnetic metals and some other magnets set the film's thinning and inner displacements and each slab's far face, which DFT holds as they are. r²SCAN+rVV10 in our DFT code (PAW, 480 eV, dipole correction) relaxed up to 6 Å on each side of the interface, and the same atoms of each slab alone, for up to three pairs of endings. The values are those of the pair with the highest work of separation less the cost of its two cuts, which is the potential's less what the bare slabs gain in DFT. That pair's bare film is then compared, by its shape, with a table, made once beforehand, of the substrates that this library's calculations relaxed for the same cut of its face. Here the most like of them lies clearly above the lowest in a cell that tiles this one, of those with no more paired anions. So the film is also started from that lowest slab, strained to fit, and relaxed and run in the same way as the search's. It ends 0.11 J/m² lower, so the work of separation, the film's bare levels and the dipole are that film's. The field that carries the film's band edges to the interface in the joined cell is still fitted with the search's own film. Band edges are those of the unstrained bulk crystals in HSE06, plus any spin–orbit shift, lined up by the atoms' potentials in each slab's middle, and followed to the interface along any field there. The spin–orbit shifts of Cu₂HgGeS₄ are HSE06's own, on that build. They're how far the whole zone's edges move, against the mean potential, when the coupling is turned on. The spin–orbit shifts of Lu₂WO₆ are from r²SCAN in VASP.", "check_against_measurements": {"summary": "The valence offsets were compared with published measurements on 103 pairs, whatever face was measured, and the conduction offsets on 40, many of them derived from measured gaps. They were 0.91 and 0.93 eV off (root mean square). Half of the valence offsets were within 0.38 eV, but 19 missed by over 1 eV, and the worst by 3.9 eV. Sorted afterwards, those with a face that is said to be made neutral by a partly filled plane, or with a warning of a field, did no better than predicting no change, and those with a gap of over 6 eV were about 1.2 eV off. The work and the dipole are unchecked. About a fifth of the library was added after this comparison: most of its magnets, ordered alloys and semimetals, every crystal of over 24 atoms, and those with Pr, Nd or a noble gas.", "properties": {"valence offset": {"bar": "missed, with a mean error in a change of 0.92 eV, against a bar of 0.35 and 1.76 for predicting no change", "least_change_taken_as_resolved": "0.95 eV"}, "conduction offset": {"bar": "missed, with a mean error in a change of 0.70 eV, against a bar of 0.35 and 1.42 for predicting no change", "least_change_taken_as_resolved": "0.95 eV"}}}, "known_limit": "Where our DFT code holds a lanthanide's 4f shell in the core, it uses pslibrary's PAW files with an added f projector. That projector was set by agreement with VASP, so a repeat in VASP isn't wholly independent. Our DFT code often warns that a k-mesh, which is shifted off Γ, lacks the crystal's symmetry. For 107 bulk crystals with that warning, the HSE06 gaps were within 0.1 eV of VASP's. Its effect on the slabs is untested.", "warnings": ["The 4f electrons of Lu are held in the core, as for a trivalent atom, by pslibrary's PAW files with an added f projector that was set by agreement with VASP.", "Only those faces of Lu₂WO₆ that have small cells were tried, so it may have one of lower energy.", "Nothing tests how far the two crystals would react in time, or whether this interface could be grown. Other faces, endings or oxygen contents can give very different values."], "caution": "Some of these results are doubtful; see the notes after them.", "substrate": {"formula": "Cu2HgGeS4", "space_group": "I-42m", "lattice_lengths_A": [5.491, 5.491, 10.44], "face": "(110)", "cells_in_the_ending": 1, "outer_planes_before_relaxing": "CuS, HgGeS₂ at 1.9 Å (the cut goes through a plane of Cu₂S₂, and leaves it partly filled, with CuS)", "on_the_relaxed_bare_face": "each element's outermost atom lies at a depth of 0.0 Å for S, 0.8 Å for Cu, 1.9 Å for Ge and 2.4 Å for Hg", "hse06_gap_eV": 1.1, "r2scan_rvv10_gap_without_spin_orbit_coupling_eV": 0.31, "spin_orbit_coupling_included": true, "bare_ionisation_energy_eV": 6.1, "bare_electron_affinity_eV": 5.0}, "film": {"formula": "Lu2WO6", "space_group": "P2/c", "lattice_lengths_A": null, "face": "(001)", "cells_in_the_ending": 1, "outer_planes_before_relaxing": "LuO₂, WO₂ at 0.6 Å, Lu₂O₂ at 2.0 Å, O₂ at 2.4 Å", "on_the_relaxed_bare_face": "each element's outermost atom lies at a depth of 0.0 Å for O, 1.1 Å for Lu and 1.5 Å for W", "note": "The lattice lengths are the unstrained crystal's, and the bare levels the strained film's.", "hse06_gap_eV": 4.74, "r2scan_rvv10_gap_without_spin_orbit_coupling_eV": 3.73, "spin_orbit_coupling_included": true, "bare_ionisation_energy_eV": 7.62, "bare_electron_affinity_eV": 2.88}, "fit": null, "values": {"valence_offset_eV": -2.17, "conduction_offset_eV": 1.47, "work_of_separation_J_per_m2": 0.69, "shortest_distance_across_A": 1.84, "interface_dipole_eV": -0.65, "alignment": "straddling (type I), with the lower conduction edge in Cu₂HgGeS₄ and the higher valence edge in Cu₂HgGeS₄"}, "standard_errors": {}, "definitions": {"valence_offset_eV": "The film's valence edge less the substrate's.", "conduction_offset_eV": "The film's conduction edge less the substrate's.", "work_of_separation_J_per_m2": "The energy to part the interface into two relaxed slabs, with the film still strained.", "shortest_distance_across_A": "The shortest distance between an atom of the substrate and one of the film.", "interface_dipole_eV": "How far joining raises the film's levels against the substrate's, from where a common vacuum level puts them."}, "search": ["the learned potential PET-MAD, with D3's dispersion, relaxed 64 placings of 2 pairs of endings, and has a work of separation of 0.78 J/m² for this one, against its own bare slabs", "Cu₂HgGeS₄ ends, before relaxing and in one cell of its face, in CuS, HgGeS₂ at 1.9 Å (the cut goes through a plane of Cu₂S₂, and leaves it partly filled, with CuS)", "Lu₂WO₆ ends, before relaxing and in one cell of its face, in LuO₂, WO₂ at 0.6 Å, Lu₂O₂ at 2.0 Å, O₂ at 2.4 Å"], "other_endings": ["with Lu₂WO₆ ending in O, LuO at 1.3 Å, WO₂ at 1.7 Å, Lu₂O₂ at 3.1 Å (the cut goes through a plane of LuO₂, and leaves it partly filled, with O), the search's own cells rank 0.09 J/m² behind in the same DFT, and that pair was taken no further"], "bonding": "shortest distance across 1.84 Å (O–Cu, the film's atom first); contacts within 1.17 times their covalent radii and 0.7 Å of both atoms' shortest: O–Cu 2.5 per nm² at 1.84–1.93 Å, Lu–S 1.2 per nm² at 2.63 Å, W–S 1.2 per nm² at 2.68 Å", "structure": {"cell_A": [[4.635, 6.231, 0.0], [-8.377, 6.231, 0.0], [0.0, 0.0, 60.48]], "symbols": "Cu S Hg Ge S S S Cu Cu S Hg Ge S S S Cu Cu S Hg Ge S S S Cu Cu S Hg Ge S S S Cu Cu S Hg Ge S S S Cu Cu S Hg Ge S S S Cu Cu S Hg Ge S S S Cu Cu S Hg Ge S S S Cu Cu S Hg Ge S S S Cu Cu S Hg Ge S S S Cu Cu S Hg Ge S S S Cu Cu S Hg Ge S S S Cu O O Lu O W O O O Lu Lu O O W O O Lu O O O O Lu O W O O O Lu Lu O O W O O Lu O O O O Lu O W O O O Lu Lu O O W O O Lu O O O O Lu O W O O O Lu Lu O O W O O Lu O O O O Lu O W O O O Lu Lu O O W O O Lu O O O O Lu O W O O O Lu Lu O O W O O Lu O O O O Lu O W O O O Lu Lu O O W O O Lu O O O O Lu O W O O O Lu Lu O O W O O Lu O O", "substrate_atoms": 96, "positions_from_the_learned_potential_A": [[-4.66, 6.71, 8.55], [-2.72, 6.94, 7.76], [-5.64, 9.33, 10.16], [4.58, 6.24, 9.64], [-6.25, 6.87, 9.94], [-3.46, 10.24, 9.64], [-2.96, 7.06, 11.51], [-1.0, 3.14, 11.67], [1.45, 6.19, 11.79], [1.16, 3.95, 11.93], [-8.38, 6.23, 13.67], [-6.06, 9.35, 13.67], [-3.88, 9.9, 13.67], [-5.97, 7.1, 13.67], [1.18, 3.96, 15.42], [-5.12, 6.23, 15.61], [-0.94, 3.12, 15.61], [-3.01, 7.08, 15.81], [-6.06, 9.35, 17.55], [-8.38, 6.23, 17.55], [-6.2, 6.79, 17.55], [-3.65, 10.22, 17.55], [-3.01, 7.08, 19.3], [-0.94, 3.12, 19.5], [-5.12, 6.23, 19.5], [1.18, 3.96, 19.69], [0.0, 0.0, 21.44], [-6.06, 9.35, 21.44], [-3.88, 9.9, 21.44], [-5.97, 7.1, 21.44], [1.18, 3.96, 23.19], [-5.12, 6.23, 23.38], [-0.94, 3.12, 23.38], [-3.01, 7.08, 23.57], [-6.06, 9.35, 25.32], [0.0, 0.0, 25.32], [-6.2, 6.79, 25.32], [-3.65, 10.22, 25.32], [-3.01, 7.06, 27.09], [-0.85, 3.1, 27.22], [1.32, 6.3, 27.35], [1.23, 3.99, 27.48], [-7.99, 6.12, 28.85], [2.24, 3.17, 29.33], [-3.9, 9.92, 29.23], [-5.86, 7.19, 29.37], [1.32, 4.13, 31.09], [-2.85, 9.9, 31.08], [1.84, 6.71, 8.55], [-0.85, 0.71, 7.76], [-3.77, 3.1, 10.16], [-1.93, 6.24, 9.64], [0.25, 6.87, 9.94], [-1.59, 4.01, 9.64], [-1.09, 0.83, 11.51], [-2.87, 9.37, 11.67], [-5.05, 6.19, 11.79], [-0.72, 10.18, 11.93], [-1.87, 6.23, 13.67], [0.45, 9.35, 13.67], [-2.01, 3.67, 13.67], [0.54, 7.1, 13.67], [-0.69, 10.19, 15.42], [1.38, 6.23, 15.61], [-2.81, 9.35, 15.61], [3.5, 7.08, 15.81], [-4.19, 3.12, 17.55], [-1.87, 6.23, 17.55], [0.31, 6.79, 17.55], [-1.78, 3.98, 17.55], [3.5, 7.08, 19.3], [-2.81, 9.35, 19.5], [1.38, 6.23, 19.5], [-5.32, 3.96, 19.69], [-1.87, 6.23, 21.44], [-4.19, 3.12, 21.44], [-2.01, 3.67, 21.44], [0.54, 7.1, 21.44], [-5.32, 3.96, 23.19], [1.38, 6.23, 23.38], [-2.81, 9.35, 23.38], [-1.14, 0.84, 23.57], [0.45, 9.35, 25.32], [-1.87, 6.23, 25.32], [0.31, 6.79, 25.32], [-1.78, 3.98, 25.32], [3.49, 7.07, 27.07], [-2.79, 9.33, 27.27], [-5.2, 6.31, 27.36], [-5.32, 3.99, 27.35], [-1.47, 6.08, 28.87], [-4.19, 3.17, 29.12], [-1.95, 3.62, 29.16], [0.65, 7.19, 29.34], [-5.17, 4.29, 30.65], [-0.89, 3.95, 31.06], [-3.79, 4.89, 52.72], [-0.28, 7.19, 52.72], [-5.75, 5.26, 52.5], [-2.08, 9.41, 52.38], [-3.86, 8.8, 51.99], [-5.07, 7.54, 52.51], [-7.28, 5.82, 51.01], [-2.86, 7.44, 50.89], [-2.86, 5.07, 50.9], [-0.7, 8.52, 50.84], [-5.07, 4.63, 50.48], [-4.64, 9.34, 50.4], [-6.43, 5.24, 49.24], [-5.74, 6.94, 49.3], [-1.94, 9.39, 49.17], [-3.7, 8.05, 48.85], [0.58, 8.33, 48.84], [-3.23, 5.92, 48.6], [-5.84, 4.98, 47.49], [-5.03, 8.95, 47.34], [-0.66, 9.07, 47.23], [-2.5, 7.83, 46.96], [-2.64, 5.74, 46.86], [-3.27, 4.01, 46.86], [0.35, 7.9, 45.68], [-4.0, 6.3, 45.62], [-6.29, 5.86, 45.41], [-3.75, 8.8, 45.42], [-1.43, 9.78, 45.2], [-1.7, 5.13, 45.14], [-0.51, 8.61, 43.98], [-3.7, 3.53, 43.98], [-2.44, 7.88, 43.88], [-3.13, 5.76, 43.6], [-4.27, 9.95, 43.49], [-5.35, 5.7, 43.34], [-0.83, 9.08, 42.21], [-1.91, 4.82, 42.06], [-3.05, 9.02, 41.96], [-3.74, 6.89, 41.68], [-5.67, 6.17, 41.57], [-2.48, 11.25, 41.57], [-4.47, 9.64, 40.41], [-4.75, 4.99, 40.35], [0.11, 8.92, 40.14], [-2.43, 5.97, 40.13], [-2.18, 8.48, 39.93], [-6.53, 6.87, 39.86], [-3.53, 9.03, 38.69], [-2.91, 10.77, 38.69], [-3.68, 6.94, 38.59], [-5.52, 5.7, 38.32], [-1.14, 5.83, 38.2], [-0.33, 9.79, 38.06], [-2.95, 8.84, 36.95], [-6.75, 6.49, 36.73], [-2.47, 6.72, 36.71], [-4.24, 5.4, 36.38], [-4.4, 3.32, 36.3], [-0.43, 7.84, 36.23], [-1.52, 5.42, 35.14], [-1.13, 10.16, 35.08], [-3.42, 9.7, 34.76], [-5.5, 6.32, 34.75], [-3.27, 7.36, 34.68], [-3.53, 2.74, 34.53], [-2.34, 5.99, 33.59], [-1.17, 7.23, 32.99], [-4.09, 5.37, 33.29], [-0.41, 9.44, 33.04], [-5.86, 7.63, 32.79], [-2.47, 9.77, 32.88], [0.4, 1.77, 52.72], [-4.47, 10.31, 52.72], [-1.56, 2.15, 52.5], [2.11, 6.3, 52.38], [0.33, 5.68, 51.99], [-0.88, 4.43, 52.51], [-3.09, 2.71, 51.01], [1.32, 4.32, 50.89], [1.33, 1.96, 50.9], [3.49, 5.4, 50.84], [-0.88, 1.51, 50.48], [-0.45, 6.23, 50.4], [-2.24, 2.12, 49.24], [-1.55, 3.82, 49.3], [2.25, 6.28, 49.17], [0.49, 4.93, 48.85], [-3.6, 11.45, 48.84], [0.96, 2.81, 48.6], [-1.65, 1.87, 47.49], [-0.84, 5.83, 47.34], [3.53, 5.96, 47.23], [1.69, 4.72, 46.96], [1.54, 2.63, 46.86], [-7.46, 7.12, 46.86], [-3.84, 11.02, 45.68], [0.19, 3.18, 45.62], [-2.1, 2.74, 45.41], [0.44, 5.69, 45.42], [2.76, 6.67, 45.2], [-5.89, 8.24, 45.14], [3.68, 5.49, 43.98], [-7.89, 6.64, 43.98], [1.75, 4.77, 43.88], [1.06, 2.64, 43.6], [-0.08, 6.84, 43.49], [-1.16, 2.58, 43.34], [3.36, 5.96, 42.21], [-6.09, 7.94, 42.06], [1.14, 5.9, 41.96], [0.45, 3.77, 41.68], [-1.48, 3.05, 41.57], [1.71, 8.13, 41.57], [-0.29, 6.53, 40.41], [-0.57, 1.88, 40.35], [4.3, 5.8, 40.14], [1.76, 2.86, 40.13], [2.0, 5.36, 39.93], [-2.35, 3.76, 39.86], [0.66, 5.92, 38.69], [1.28, 7.65, 38.69], [0.51, 3.83, 38.59], [-1.33, 2.58, 38.32], [-5.33, 8.94, 38.2], [3.85, 6.67, 38.06], [1.23, 5.72, 36.95], [-2.59, 3.34, 36.71], [1.72, 3.59, 36.66], [-0.07, 2.27, 36.39], [-0.19, 0.2, 36.32], [-4.61, 10.96, 36.29], [-5.76, 8.57, 35.08], [3.06, 7.02, 35.1], [0.88, 6.56, 34.72], [-1.28, 3.12, 34.73], [0.86, 4.22, 34.61], [-7.71, 5.86, 34.56], [1.86, 2.93, 33.41], [-5.12, 10.4, 33.29], [0.06, 2.18, 33.22], [3.72, 6.37, 33.07], [-1.7, 4.49, 32.75], [1.77, 6.79, 32.88]], "relaxed_positions_A": [[-4.66, 6.71, 8.55], [-2.72, 6.94, 7.76], [-5.64, 9.33, 10.16], [4.58, 6.24, 9.64], [-6.25, 6.87, 9.94], [-3.46, 10.24, 9.64], [-2.96, 7.06, 11.51], [-1.0, 3.14, 11.67], [1.45, 6.19, 11.79], [1.16, 3.95, 11.93], [-8.38, 6.23, 13.67], [-6.06, 9.35, 13.67], [-3.88, 9.9, 13.67], [-5.97, 7.1, 13.67], [1.18, 3.96, 15.42], [-5.12, 6.23, 15.61], [-0.94, 3.12, 15.61], [-3.01, 7.08, 15.81], [-6.06, 9.35, 17.55], [-8.38, 6.23, 17.55], [-6.2, 6.79, 17.55], [-3.65, 10.22, 17.55], [-3.01, 7.08, 19.3], [-0.94, 3.12, 19.5], [-5.12, 6.23, 19.5], [1.18, 3.96, 19.69], [0.0, 0.0, 21.44], [-6.06, 9.35, 21.44], [-3.88, 9.9, 21.44], [-5.97, 7.1, 21.44], [1.18, 3.96, 23.19], [-5.12, 6.23, 23.38], [-0.94, 3.12, 23.38], [-3.01, 7.08, 23.57], [-6.06, 9.35, 25.32], [0.0, 0.0, 25.32], [-6.2, 6.79, 25.32], [-3.65, 10.22, 25.32], [-2.99, 7.06, 27.11], [-0.85, 3.1, 27.22], [1.34, 6.31, 27.34], [1.23, 4.01, 27.48], [-7.98, 6.09, 28.89], [2.23, 3.17, 29.32], [-3.89, 9.9, 29.24], [-5.85, 7.18, 29.37], [1.31, 4.11, 31.09], [-2.87, 9.89, 31.1], [1.84, 6.71, 8.55], [-0.85, 0.71, 7.76], [-3.77, 3.1, 10.16], [-1.93, 6.24, 9.64], [0.25, 6.87, 9.94], [-1.59, 4.01, 9.64], [-1.09, 0.83, 11.51], [-2.87, 9.37, 11.67], [-5.05, 6.19, 11.79], [-0.72, 10.18, 11.93], [-1.87, 6.23, 13.67], [0.45, 9.35, 13.67], [-2.01, 3.67, 13.67], [0.54, 7.1, 13.67], [-0.69, 10.19, 15.42], [1.38, 6.23, 15.61], [-2.81, 9.35, 15.61], [3.5, 7.08, 15.81], [-4.19, 3.12, 17.55], [-1.87, 6.23, 17.55], [0.31, 6.79, 17.55], [-1.78, 3.98, 17.55], [3.5, 7.08, 19.3], [-2.81, 9.35, 19.5], [1.38, 6.23, 19.5], [-5.32, 3.96, 19.69], [-1.87, 6.23, 21.44], [-4.19, 3.12, 21.44], [-2.01, 3.67, 21.44], [0.54, 7.1, 21.44], [-5.32, 3.96, 23.19], [1.38, 6.23, 23.38], [-2.81, 9.35, 23.38], [-1.14, 0.84, 23.57], [0.45, 9.35, 25.32], [-1.87, 6.23, 25.32], [0.31, 6.79, 25.32], [-1.78, 3.98, 25.32], [3.51, 7.07, 27.08], [-2.8, 9.34, 27.28], [-5.18, 6.32, 27.35], [-5.32, 4.0, 27.35], [-1.46, 6.05, 28.9], [-4.19, 3.18, 29.11], [-1.94, 3.6, 29.17], [0.65, 7.19, 29.33], [-5.16, 4.29, 30.65], [-0.9, 4.0, 31.06], [-3.8, 4.89, 52.67], [-0.29, 7.2, 52.68], [-5.76, 5.27, 52.46], [-2.09, 9.42, 52.33], [-3.88, 8.8, 51.94], [-5.09, 7.55, 52.46], [-7.29, 5.83, 50.97], [-2.88, 7.44, 50.84], [-2.88, 5.08, 50.85], [-0.72, 8.52, 50.79], [-5.08, 4.63, 50.44], [-4.65, 9.35, 50.35], [-6.44, 5.24, 49.19], [-5.76, 6.94, 49.25], [-1.95, 9.4, 49.12], [-3.71, 8.05, 48.81], [0.57, 8.34, 48.79], [-3.24, 5.93, 48.55], [-5.85, 4.99, 47.44], [-5.04, 8.95, 47.3], [-0.68, 9.08, 47.19], [-2.51, 7.84, 46.91], [-2.66, 5.75, 46.81], [-3.29, 4.01, 46.82], [0.34, 7.91, 45.64], [-4.01, 6.3, 45.58], [-6.3, 5.86, 45.36], [-3.76, 8.81, 45.37], [-1.44, 9.79, 45.16], [-1.72, 5.13, 45.1], [-0.52, 8.61, 43.94], [-3.71, 3.53, 43.94], [-2.45, 7.89, 43.83], [-3.14, 5.76, 43.55], [-4.29, 9.96, 43.45], [-5.36, 5.7, 43.3], [-0.85, 9.08, 42.16], [-1.92, 4.82, 42.01], [-3.07, 9.02, 41.91], [-3.75, 6.89, 41.63], [-5.68, 6.17, 41.53], [-2.5, 11.25, 41.53], [-4.49, 9.65, 40.36], [-4.77, 5.0, 40.31], [0.1, 8.92, 40.1], [-2.44, 5.98, 40.09], [-2.2, 8.48, 39.88], [-6.55, 6.88, 39.82], [-3.55, 9.04, 38.65], [-2.92, 10.77, 38.64], [-3.69, 6.95, 38.55], [-5.53, 5.7, 38.27], [-1.16, 5.83, 38.16], [-0.35, 9.79, 38.02], [-2.96, 8.85, 36.91], [-6.76, 6.49, 36.7], [-2.49, 6.73, 36.69], [-4.26, 5.41, 36.37], [-4.41, 3.34, 36.26], [-0.46, 7.85, 36.19], [-1.58, 5.4, 35.15], [-1.15, 10.18, 35.05], [-3.43, 9.7, 34.75], [-5.51, 6.33, 34.74], [-3.28, 7.38, 34.67], [-3.53, 2.73, 34.51], [-2.35, 6.01, 33.61], [-1.1, 7.24, 33.09], [-4.1, 5.36, 33.33], [-0.43, 9.45, 33.06], [-5.87, 7.63, 32.81], [-2.48, 9.72, 32.89], [0.38, 1.78, 52.67], [-4.48, 10.31, 52.68], [-1.57, 2.15, 52.46], [2.1, 6.3, 52.33], [0.31, 5.69, 51.94], [-0.9, 4.43, 52.46], [-3.11, 2.71, 50.97], [1.31, 4.33, 50.84], [1.31, 1.96, 50.85], [3.47, 5.4, 50.79], [-0.89, 1.52, 50.44], [-0.46, 6.23, 50.35], [-2.25, 2.13, 49.19], [-1.57, 3.83, 49.25], [2.24, 6.28, 49.12], [0.47, 4.93, 48.81], [-3.62, 11.45, 48.79], [0.95, 2.81, 48.55], [-1.66, 1.87, 47.44], [-0.86, 5.84, 47.3], [3.51, 5.96, 47.19], [1.68, 4.72, 46.91], [1.53, 2.63, 46.81], [-7.47, 7.13, 46.82], [-3.85, 11.02, 45.64], [0.18, 3.19, 45.58], [-2.11, 2.75, 45.36], [0.43, 5.69, 45.37], [2.75, 6.67, 45.16], [-5.91, 8.25, 45.1], [3.67, 5.49, 43.94], [-7.9, 6.65, 43.94], [1.74, 4.77, 43.83], [1.05, 2.65, 43.55], [-0.1, 6.84, 43.45], [-1.18, 2.59, 43.3], [3.34, 5.97, 42.16], [-6.11, 7.94, 42.01], [1.12, 5.9, 41.91], [0.44, 3.78, 41.63], [-1.5, 3.06, 41.53], [1.69, 8.14, 41.53], [-0.3, 6.53, 40.36], [-0.58, 1.88, 40.31], [4.29, 5.81, 40.1], [1.75, 2.86, 40.09], [1.99, 5.37, 39.88], [-2.36, 3.76, 39.82], [0.64, 5.92, 38.65], [1.27, 7.66, 38.64], [0.49, 3.83, 38.55], [-1.34, 2.59, 38.27], [-5.35, 8.95, 38.16], [3.84, 6.68, 38.02], [1.23, 5.73, 36.9], [-2.59, 3.34, 36.68], [1.7, 3.6, 36.64], [-0.07, 2.28, 36.36], [-0.2, 0.22, 36.28], [-4.64, 10.97, 36.24], [-5.77, 8.57, 35.1], [3.05, 7.05, 35.07], [0.86, 6.58, 34.7], [-1.3, 3.13, 34.73], [0.84, 4.23, 34.62], [-7.71, 5.85, 34.53], [1.85, 2.93, 33.43], [-5.12, 10.4, 33.32], [0.05, 2.19, 33.24], [3.72, 6.36, 33.07], [-1.69, 4.51, 32.75], [1.77, 6.73, 32.88]], "largest_force_eV_per_A": 0.027}, "notes_on_the_results": {"warnings": ["Cu₂HgGeS₄'s bare levels, and so the dipole, are those of its partly filled plane, and may be far from a real surface's. So may the line-up, where the crystals hardly bond.", "In the slab of Lu₂WO₆, the elements' potentials have shifted from the bulk's by amounts that differ by 0.26 eV, and their mean places its edges.", "Alone, the slab of Lu₂WO₆ has rearranged, moving an atom of O by 3.0 Å. Its bare levels are that slab's, and the work is measured against it.", "The joined cell is the search's own, and wasn't started again from the lower bare film, so it may not be the lowest. A lower one would have a higher work, and could have another line-up and dipole.", "The comparison with measurements had each search's own bare slabs and joined cell, so it doesn't test a work that is found this way.", "The comparison with measurements had no search of the whole zone, and took every spin–orbit shift from r²SCAN, so it doesn't test how the edges of Cu₂HgGeS₄ are found here."], "why_null": "Values of lattice_lengths_A and fit that aren't known to be sound are left out."}, "run_times": ["structure search with the learned potential PET-MAD and D3 (240 atoms): 761 s on 16 vCPUs (Intel Xeon).", "r²SCAN+rVV10 potentials and edges of a bulk crystal in our DFT code (8 atoms): 6 s on 16 vCPUs (AMD EPYC).", "HSE06 band edges of a bulk crystal in our DFT code (8 atoms): 14 s on 16 vCPUs (AMD EPYC).", "r²SCAN+rVV10 potentials and edges of a bulk crystal in our DFT code (36 atoms): 31 s on 16 vCPUs (AMD EPYC).", "HSE06 band edges of a bulk crystal in our DFT code (36 atoms): 98 s on 60 vCPUs (AMD EPYC).", "r²SCAN+rVV10 relaxation of a slab in our DFT code, 5 runs (144 to 240 atoms): 524 to 14,167 s each on 16 vCPUs (Intel Xeon).", "r²SCAN+rVV10 single point of a slab in our DFT code, 2 runs (240 atoms): 2,505 to 2,510 s each on 60 vCPUs (Intel Xeon).", "r²SCAN+rVV10 relaxation of a slab in our DFT code (96 atoms): 90 s on 16 vCPUs (Intel Xeon).", "r²SCAN+rVV10 single point of a slab in our DFT code (96 atoms): 97 s on 16 vCPUs (Intel Xeon).", "r²SCAN+rVV10 single point of a slab in our DFT code, 2 runs (144 atoms): 562 to 663 s each on 16 vCPUs (Intel Xeon).", "r²SCAN+rVV10 relaxation of the film that starts from the table's slab in our DFT code (144 atoms): 461 s on 16 vCPUs (Intel Xeon).", "r²SCAN+rVV10 single point of the film that starts from the table's slab in our DFT code (144 atoms): 479 s on 16 vCPUs (Intel Xeon).", "HSE06 band edges of Cu₂HgGeS₄, at listed points and over the zone, in our DFT code (8 atoms): 17 s on 16 vCPUs (AMD EPYC).", "HSE06 band edges of Cu₂HgGeS₄ over the zone, without and with spin–orbit coupling, each started from r²SCAN, in our DFT code (8 atoms): 95 s on 16 vCPUs (Intel Xeon).", "HSE06 band edges of Lu₂WO₆, at listed points and over the zone, in our DFT code (36 atoms): 32 s on 16 vCPUs (AMD EPYC)."]}